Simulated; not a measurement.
{"material": "amorphous La₆₁Si₃₉ oxynitride with 27% N", "family": "silicate, aluminate and oxynitride glasses", "design": {"Al": 0, "Mg": 0, "Sr": 0, "La": 61, "Y": 0, "Sc": 0, "Ta": 0, "Ti": 0, "nitrogen": 27}, "nominal_atomic_percent": {"La": 24.46, "Si": 15.64, "O": 43.72, "N": 16.17}, "method": "One small cell of this glass, which a learned potential quenched from the melt. r²SCAN in the DFT code relaxed the atoms without spin, in a cell whose volume the potential had set, and HSE06 was run on the result. A gap lies between a cell's highest filled and lowest empty levels at Γ, so tail and defect states count. The formation energy is from the elements' crystals and O₂ and N₂ molecules, with no correction. The quench is many orders of magnitude faster than any real melt's, and the glass has no hydrogen or pores, so a deposited film may be denser or lighter. This composition may crystallise, unmix or lose nitrogen when it is really melted.", "check_against_measurements": "None of these values has been checked against measurements.", "atoms_in_the_cell": {"La": 19, "N": 13, "O": 35, "Si": 13}, "shows_crystalline_order": false, "formation_energy_ev_per_atom": -2.848, "r2scan_gap_ev": 3.112, "hse06_gap_ev": 4.002, "relaxation": {"converged": true, "steps": 6, "energy_change_ev": -0.179, "largest_force_left_ev_per_angstrom": 0.053}, "structure_from_the_learned_potential": {"cubic_cell_side_angstrom": 10.659, "positions_angstrom": {"La": [[6.134, 3.556, 6.99], [4.935, 1.607, 4.208], [1.921, 1.693, 6.925], [6.573, 0.174, 1.037], [9.581, 0.475, 8.945], [10.434, 7.649, 4.589], [3.29, 5.137, 5.329], [5.245, 10.37, 7.657], [2.567, 0.406, 0.237], [5.09, 6.866, 9.145], [6.58, 6.37, 4.96], [7.861, 3.564, 0.046], [1.112, 4.284, 9.9], [1.562, 8.518, 8.051], [4.074, 8.479, 2.817], [9.529, 4.064, 3.707], [7.8, 7.133, 1.59], [4.482, 4.723, 1.93], [9.041, 0.887, 4.453]], "N": [[1.628, 8.646, 0.139], [7.552, 9.334, 8.094], [9.087, 2.046, 2.29], [10.326, 7.795, 1.959], [10.559, 5.956, 8.444], [2.631, 0.691, 3.977], [6.444, 8.18, 3.357], [8.246, 2.84, 5.651], [6.926, 0.341, 3.495], [9.429, 8.928, 10.171], [8.348, 4.354, 8.055], [8.487, 6.987, 6.673], [6.577, 8.596, 10.62]], "O": [[2.093, 10.097, 6.285], [2.624, 6.466, 9.349], [10.256, 2.32, 7.519], [5.318, 9.811, 5.282], [0.621, 5.709, 3.389], [1.397, 6.581, 6.217], [10.281, 4.574, 6.109], [5.535, 2.547, 0.993], [3.248, 3.345, 10.595], [4.248, 6.253, 3.676], [0.057, 10.612, 1.063], [9.842, 5.122, 1.19], [4.004, 8.704, 8.355], [5.101, 5.745, 6.908], [2.171, 8.533, 4.15], [1.615, 5.975, 0.996], [6.579, 5.237, 1.216], [1.244, 2.029, 1.97], [10.03, 9.251, 7.004], [5.453, 3.986, 4.709], [4.443, 1.811, 6.543], [0.189, 10.056, 4.378], [10.436, 2.32, 10.537], [0.662, 2.462, 4.573], [4.482, 1.228, 9.535], [7.961, 6.761, 9.294], [4.331, 10.423, 1.519], [7.986, 9.288, 5.348], [1.444, 0.372, 8.796], [3.934, 7.043, 0.818], [7.714, 1.373, 9.976], [1.853, 4.247, 7.444], [3.006, 3.296, 3.533], [5.611, 3.755, 9.342], [8.471, 6.107, 3.742]], "Si": [[1.852, 2.12, 3.521], [1.806, 10.038, 4.668], [8.864, 6.02, 8.068], [10.643, 8.916, 0.691], [6.633, 9.551, 4.314], [9.238, 3.444, 6.873], [0.702, 5.382, 7.083], [2.442, 7.161, 0.15], [7.892, 8.49, 9.568], [0.224, 6.189, 1.881], [8.5, 8.681, 6.856], [4.721, 2.698, 10.212], [10.383, 1.599, 1.363]]}}, "structure_relaxed_by_dft": {"cubic_cell_side_angstrom": 10.659, "positions_angstrom": {"La": [[6.106, 3.569, 7.011], [4.955, 1.606, 4.231], [1.91, 1.67, 6.885], [6.545, 0.184, 1.006], [9.564, 0.47, 8.931], [10.443, 7.648, 4.594], [3.298, 5.134, 5.338], [5.278, 10.394, 7.703], [2.571, 0.43, 0.231], [5.116, 6.867, 9.142], [6.621, 6.34, 4.967], [7.853, 3.559, 0.044], [1.078, 4.304, 9.916], [1.566, 8.539, 8.048], [4.095, 8.473, 2.791], [9.548, 4.076, 3.687], [7.819, 7.154, 1.611], [4.493, 4.707, 1.959], [9.035, 0.882, 4.433]], "N": [[1.62, 8.654, 0.115], [7.555, 9.309, 8.083], [9.081, 2.095, 2.222], [10.337, 7.812, 1.962], [10.547, 5.98, 8.462], [2.648, 0.686, 3.989], [6.419, 8.158, 3.396], [8.188, 2.879, 5.638], [6.929, 0.31, 3.485], [9.37, 8.949, 10.224], [8.366, 4.323, 8.099], [8.464, 6.948, 6.689], [6.539, 8.588, 10.614]], "O": [[2.091, 10.066, 6.259], [2.637, 6.5, 9.326], [10.215, 2.249, 7.426], [5.398, 9.828, 5.36], [0.661, 5.71, 3.379], [1.388, 6.56, 6.222], [10.257, 4.58, 6.124], [5.528, 2.576, 1.003], [3.208, 3.298, 10.61], [4.255, 6.237, 3.683], [0.058, 10.622, 1.051], [9.861, 5.134, 1.204], [4.006, 8.725, 8.358], [5.084, 5.755, 6.901], [2.198, 8.524, 4.126], [1.609, 6.001, 0.972], [6.615, 5.211, 1.343], [1.247, 2.033, 1.962], [10.047, 9.192, 7.011], [5.425, 3.969, 4.714], [4.444, 1.829, 6.563], [0.195, 10.054, 4.352], [10.469, 2.308, 10.499], [0.665, 2.464, 4.545], [4.526, 1.254, 9.561], [7.939, 6.754, 9.315], [4.302, 10.426, 1.504], [8.036, 9.25, 5.337], [1.457, 0.344, 8.755], [3.932, 7.043, 0.804], [7.676, 1.418, 9.891], [1.819, 4.237, 7.476], [3.025, 3.276, 3.511], [5.542, 3.842, 9.384], [8.552, 6.151, 3.754]], "Si": [[1.869, 2.106, 3.512], [1.811, 10.017, 4.641], [8.846, 6.0, 8.099], [10.639, 8.931, 0.69], [6.658, 9.539, 4.334], [9.211, 3.434, 6.861], [0.681, 5.381, 7.101], [2.447, 7.175, 0.131], [7.859, 8.484, 9.576], [0.238, 6.212, 1.887], [8.513, 8.64, 6.855], [4.705, 2.73, 10.227], [10.392, 1.615, 1.338]]}}, "run_times": ["a learned potential's quench at 7 K/ps in LAMMPS, 4 melts to a run, 4 runs (399 atoms): 2,393 to 2,686 s each on 4 vCPUs (Intel Xeon).", "a learned potential's quench of 6 small cells in LAMMPS (80 atoms): 328 s on 4 vCPUs (AMD EPYC).", "r²SCAN relaxation, 6 runs (80 to 82 atoms): 34 to 101 s each on 16 vCPUs (AMD EPYC).", "r²SCAN single point, 6 runs (80 to 82 atoms): 8 to 14 s each on 16 vCPUs (AMD EPYC, Intel Xeon).", "HSE06 single point, 6 runs (80 to 82 atoms): 15 to 30 s each on 16 vCPUs (AMD EPYC, Intel Xeon)."]}